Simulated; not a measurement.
{"series": "Selective deposition: InCp [(cyclopentadienyl)indium] on a layer of each inhibitor on amorphous Al₂O₃ with 7.2 OH per nm²", "what_changes": "the inhibitor", "about": "These values are gathered from the members' own records, and the series may have further members that aren't given here. A pair of members is compared in the methods that have both. The methods disagree on it if two put it in opposite orders, each by more than any stated margin, and it's otherwise too close to tell if one is within that margin. Signs are counted likewise. A percentage is null where the mean size is within the margin. Agreement between methods doesn't show that they're right.", "quantities": [{"quantity": "the whole precursor's adsorption energy on the full layer, in eV", "methods_and_checks": ["Plane-wave PAW DFT on slabs in the DFT code. Learned potentials proposed the structures, r²SCAN+rVV10 converged them, and any other method is a single point on those. Energies have no zero-point terms. Each member has the fastest of its searched reactions, by transition-state theory at 250 °C and 10 Pa, so the sort can change along the series. A product can fall back until its by-product leaves, or until a further step uses it up, which is assumed to take a second. An H atom that splits off an arriving molecule on a metal is assumed not to return. The layer is one packing in a small periodic cell, on an ideal slab, and a missing molecule repeats in every cell. A real layer has a range of gaps, and boundaries and dirt, and can spread aside to make room. A co-reactant can also change it, as by hydrolysing a silane's remaining ligands. So these numbers don't say whether a real film grows. No barrier in a layer has been checked against a measurement. Forty cases on layers were searched again, from another seed and with twice the effort. In r²SCAN+rVV10, 76 bound states moved by 0.06 eV on average (5% of the binding), and three were lower by 0.2 to 0.9 eV. 126 reactions' tops moved by 0.15 eV (13% of their mean distance from the gas's level): 12 were lower by 0.2 to 1.3 eV, and 14 higher by 0.2 to 1.0. So the fastest rate at 250 °C moved over a hundredfold on 17 of 75 faces. Both searches share their potentials and their rules for sites, and can miss the same path. These are calculated steps on ideal slabs, and no forecast of whether or where a film grows, even where the methods agree. A rule that we built on such steps called 22 of 50 published cases of selective deposition rightly (44%), where always saying “no selectivity” gets 25."], "members": [{"member": "SiMe₃(NMe₂) [(dimethylamino)trimethylsilane]", "r²SCAN+rVV10": -0.59, "rev-vdW-DF2": -0.46, "optB88-vdW": -0.73, "HSE06-D3(BJ)": -0.66, "ωB97M-V": -0.74}, {"member": "aniline", "r²SCAN+rVV10": -0.35, "rev-vdW-DF2": -0.3, "optB88-vdW": -0.44, "HSE06-D3(BJ)": -0.36, "ωB97M-V": -0.41}], "agreement": {"margin": 0.1, "all methods": {"on_each_member's_sign": {"agree": 2, "disagree": 0}, "on_each_pair's_order": {"agree": 1, "disagree": 0}}, "rev-vdW-DF2 against r²SCAN+rVV10": {"on_each_member's_sign": {"agree": 2, "disagree": 0}, "on_each_pair's_order": {"agree": 1, "disagree": 0}, "mean_difference": 0.09, "mean_absolute_difference_as_percent_of_the_mean_size": 19.1, "mean_absolute_difference_in_changes_between_members_as_percent_of_their_mean_size": 33.3}, "optB88-vdW against r²SCAN+rVV10": {"on_each_member's_sign": {"agree": 2, "disagree": 0}, "on_each_pair's_order": {"agree": 1, "disagree": 0}, "mean_difference": -0.115, "mean_absolute_difference_as_percent_of_the_mean_size": 24.5, "mean_absolute_difference_in_changes_between_members_as_percent_of_their_mean_size": 20.8}, "HSE06-D3(BJ) against r²SCAN+rVV10": {"on_each_member's_sign": {"agree": 2, "disagree": 0}, "on_each_pair's_order": {"agree": 1, "disagree": 0}, "mean_difference": -0.04, "mean_absolute_difference_as_percent_of_the_mean_size": 8.5, "mean_absolute_difference_in_changes_between_members_as_percent_of_their_mean_size": 25.0}, "ωB97M-V against r²SCAN+rVV10": {"on_each_member's_sign": {"agree": 2, "disagree": 0}, "on_each_pair's_order": {"agree": 1, "disagree": 0}, "mean_difference": -0.105, "mean_absolute_difference_as_percent_of_the_mean_size": 22.3, "mean_absolute_difference_in_changes_between_members_as_percent_of_their_mean_size": 37.5}}}, {"quantity": "the energy of the fastest reaction's top on the full layer, from the reactants, in eV", "methods_and_checks": ["Plane-wave PAW DFT on slabs in the DFT code. Learned potentials proposed the structures, r²SCAN+rVV10 converged them, and any other method is a single point on those. Energies have no zero-point terms. Each member has the fastest of its searched reactions, by transition-state theory at 250 °C and 10 Pa, so the sort can change along the series. A product can fall back until its by-product leaves, or until a further step uses it up, which is assumed to take a second. An H atom that splits off an arriving molecule on a metal is assumed not to return. The layer is one packing in a small periodic cell, on an ideal slab, and a missing molecule repeats in every cell. A real layer has a range of gaps, and boundaries and dirt, and can spread aside to make room. A co-reactant can also change it, as by hydrolysing a silane's remaining ligands. So these numbers don't say whether a real film grows. No barrier in a layer has been checked against a measurement. Forty cases on layers were searched again, from another seed and with twice the effort. In r²SCAN+rVV10, 76 bound states moved by 0.06 eV on average (5% of the binding), and three were lower by 0.2 to 0.9 eV. 126 reactions' tops moved by 0.15 eV (13% of their mean distance from the gas's level): 12 were lower by 0.2 to 1.3 eV, and 14 higher by 0.2 to 1.0. So the fastest rate at 250 °C moved over a hundredfold on 17 of 75 faces. Both searches share their potentials and their rules for sites, and can miss the same path. These are calculated steps on ideal slabs, and no forecast of whether or where a film grows, even where the methods agree. A rule that we built on such steps called 22 of 50 published cases of selective deposition rightly (44%), where always saying “no selectivity” gets 25."], "members": [{"member": "SiMe₃(NMe₂) [(dimethylamino)trimethylsilane]", "note": "O–H* + InCp → O–In* + CpH.", "r²SCAN+rVV10": 0.34, "rev-vdW-DF2": 0.47, "optB88-vdW": 0.17, "HSE06-D3(BJ)": 0.31, "ωB97M-V": 0.31}, {"member": "aniline", "note": "O–H* + InCp → O–In* + CpH.", "r²SCAN+rVV10": 1.65, "rev-vdW-DF2": 1.84, "optB88-vdW": 1.65, "HSE06-D3(BJ)": 1.69, "ωB97M-V": 1.53}], "agreement": {"margin": 0.1, "all methods": {"on_each_member's_sign": {"agree": 2, "disagree": 0}, "on_each_pair's_order": {"agree": 1, "disagree": 0}}, "rev-vdW-DF2 against r²SCAN+rVV10": {"on_each_member's_sign": {"agree": 2, "disagree": 0}, "on_each_pair's_order": {"agree": 1, "disagree": 0}, "mean_difference": 0.16, "mean_absolute_difference_as_percent_of_the_mean_size": 16.1, "mean_absolute_difference_in_changes_between_members_as_percent_of_their_mean_size": 4.6}, "optB88-vdW against r²SCAN+rVV10": {"on_each_member's_sign": {"agree": 2, "disagree": 0}, "on_each_pair's_order": {"agree": 1, "disagree": 0}, "mean_difference": -0.085, "mean_absolute_difference_as_percent_of_the_mean_size": 8.5, "mean_absolute_difference_in_changes_between_members_as_percent_of_their_mean_size": 13.0}, "HSE06-D3(BJ) against r²SCAN+rVV10": {"on_each_member's_sign": {"agree": 2, "disagree": 0}, "on_each_pair's_order": {"agree": 1, "disagree": 0}, "mean_difference": 0.005, "mean_absolute_difference_as_percent_of_the_mean_size": 3.5, "mean_absolute_difference_in_changes_between_members_as_percent_of_their_mean_size": 5.3}, "ωB97M-V against r²SCAN+rVV10": {"on_each_member's_sign": {"agree": 2, "disagree": 0}, "on_each_pair's_order": {"agree": 1, "disagree": 0}, "mean_difference": -0.075, "mean_absolute_difference_as_percent_of_the_mean_size": 7.5, "mean_absolute_difference_in_changes_between_members_as_percent_of_their_mean_size": 6.9}}}, {"quantity": "the whole precursor's adsorption energy on the layer with one molecule missing, in eV", "methods_and_checks": ["Plane-wave PAW DFT on slabs in the DFT code. Learned potentials proposed the structures, r²SCAN+rVV10 converged them, and any other method is a single point on those. Energies have no zero-point terms. Each member has the fastest of its searched reactions, by transition-state theory at 250 °C and 10 Pa, so the sort can change along the series. A product can fall back until its by-product leaves, or until a further step uses it up, which is assumed to take a second. An H atom that splits off an arriving molecule on a metal is assumed not to return. The layer is one packing in a small periodic cell, on an ideal slab, and a missing molecule repeats in every cell. A real layer has a range of gaps, and boundaries and dirt, and can spread aside to make room. A co-reactant can also change it, as by hydrolysing a silane's remaining ligands. So these numbers don't say whether a real film grows. No barrier in a layer has been checked against a measurement. Forty cases on layers were searched again, from another seed and with twice the effort. In r²SCAN+rVV10, 76 bound states moved by 0.06 eV on average (5% of the binding), and three were lower by 0.2 to 0.9 eV. 126 reactions' tops moved by 0.15 eV (13% of their mean distance from the gas's level): 12 were lower by 0.2 to 1.3 eV, and 14 higher by 0.2 to 1.0. So the fastest rate at 250 °C moved over a hundredfold on 17 of 75 faces. Both searches share their potentials and their rules for sites, and can miss the same path. These are calculated steps on ideal slabs, and no forecast of whether or where a film grows, even where the methods agree. A rule that we built on such steps called 22 of 50 published cases of selective deposition rightly (44%), where always saying “no selectivity” gets 25."], "members": [{"member": "SiMe₃(NMe₂) [(dimethylamino)trimethylsilane]", "r²SCAN+rVV10": -0.87, "rev-vdW-DF2": -0.76, "optB88-vdW": -1.04, "HSE06-D3(BJ)": -0.99, "ωB97M-V": -0.99}, {"member": "aniline", "r²SCAN+rVV10": -0.45, "rev-vdW-DF2": -0.39, "optB88-vdW": -0.55, "HSE06-D3(BJ)": -0.49, "ωB97M-V": -0.49}], "agreement": {"margin": 0.1, "all methods": {"on_each_member's_sign": {"agree": 2, "disagree": 0}, "on_each_pair's_order": {"agree": 1, "disagree": 0}}, "rev-vdW-DF2 against r²SCAN+rVV10": {"on_each_member's_sign": {"agree": 2, "disagree": 0}, "on_each_pair's_order": {"agree": 1, "disagree": 0}, "mean_difference": 0.085, "mean_absolute_difference_as_percent_of_the_mean_size": 12.9, "mean_absolute_difference_in_changes_between_members_as_percent_of_their_mean_size": 11.9}, "optB88-vdW against r²SCAN+rVV10": {"on_each_member's_sign": {"agree": 2, "disagree": 0}, "on_each_pair's_order": {"agree": 1, "disagree": 0}, "mean_difference": -0.135, "mean_absolute_difference_as_percent_of_the_mean_size": 20.5, "mean_absolute_difference_in_changes_between_members_as_percent_of_their_mean_size": 16.7}, "HSE06-D3(BJ) against r²SCAN+rVV10": {"on_each_member's_sign": {"agree": 2, "disagree": 0}, "on_each_pair's_order": {"agree": 1, "disagree": 0}, "mean_difference": -0.08, "mean_absolute_difference_as_percent_of_the_mean_size": 12.1, "mean_absolute_difference_in_changes_between_members_as_percent_of_their_mean_size": 19.0}, "ωB97M-V against r²SCAN+rVV10": {"on_each_member's_sign": {"agree": 2, "disagree": 0}, "on_each_pair's_order": {"agree": 1, "disagree": 0}, "mean_difference": -0.08, "mean_absolute_difference_as_percent_of_the_mean_size": 12.1, "mean_absolute_difference_in_changes_between_members_as_percent_of_their_mean_size": 19.0}}}, {"quantity": "the energy of the fastest reaction's top on the layer with one molecule missing, from the reactants, in eV", "methods_and_checks": ["Plane-wave PAW DFT on slabs in the DFT code. Learned potentials proposed the structures, r²SCAN+rVV10 converged them, and any other method is a single point on those. Energies have no zero-point terms. Each member has the fastest of its searched reactions, by transition-state theory at 250 °C and 10 Pa, so the sort can change along the series. A product can fall back until its by-product leaves, or until a further step uses it up, which is assumed to take a second. An H atom that splits off an arriving molecule on a metal is assumed not to return. The layer is one packing in a small periodic cell, on an ideal slab, and a missing molecule repeats in every cell. A real layer has a range of gaps, and boundaries and dirt, and can spread aside to make room. A co-reactant can also change it, as by hydrolysing a silane's remaining ligands. So these numbers don't say whether a real film grows. No barrier in a layer has been checked against a measurement. Forty cases on layers were searched again, from another seed and with twice the effort. In r²SCAN+rVV10, 76 bound states moved by 0.06 eV on average (5% of the binding), and three were lower by 0.2 to 0.9 eV. 126 reactions' tops moved by 0.15 eV (13% of their mean distance from the gas's level): 12 were lower by 0.2 to 1.3 eV, and 14 higher by 0.2 to 1.0. So the fastest rate at 250 °C moved over a hundredfold on 17 of 75 faces. Both searches share their potentials and their rules for sites, and can miss the same path. These are calculated steps on ideal slabs, and no forecast of whether or where a film grows, even where the methods agree. A rule that we built on such steps called 22 of 50 published cases of selective deposition rightly (44%), where always saying “no selectivity” gets 25."], "members": [{"member": "SiMe₃(NMe₂) [(dimethylamino)trimethylsilane]", "note": "O–H* + InCp → O–In* + CpH. Somewhere on its path other bonds changed too, or an inhibitor was pushed up.", "r²SCAN+rVV10": -0.02, "rev-vdW-DF2": -0.01, "optB88-vdW": -0.3, "HSE06-D3(BJ)": -0.1, "ωB97M-V": 0.05}, {"member": "aniline", "note": "O–H* + InCp → O–In* + CpH.", "r²SCAN+rVV10": 0.55, "rev-vdW-DF2": 0.59, "optB88-vdW": 0.34, "HSE06-D3(BJ)": 0.52, "ωB97M-V": 0.47}], "agreement": {"margin": 0.1, "all methods": {"on_each_member's_sign": {"agree": 1, "disagree": 0, "too_close_to_tell": 1}, "on_each_pair's_order": {"agree": 1, "disagree": 0}}, "rev-vdW-DF2 against r²SCAN+rVV10": {"on_each_member's_sign": {"agree": 1, "disagree": 0, "too_close_to_tell": 1}, "on_each_pair's_order": {"agree": 1, "disagree": 0}, "mean_difference": 0.025, "mean_absolute_difference_as_percent_of_the_mean_size": 8.8, "mean_absolute_difference_in_changes_between_members_as_percent_of_their_mean_size": 5.3}, "optB88-vdW against r²SCAN+rVV10": {"on_each_member's_sign": {"agree": 1, "disagree": 0, "too_close_to_tell": 1}, "on_each_pair's_order": {"agree": 1, "disagree": 0}, "mean_difference": -0.245, "mean_absolute_difference_as_percent_of_the_mean_size": 86.0, "mean_absolute_difference_in_changes_between_members_as_percent_of_their_mean_size": 12.3}, "HSE06-D3(BJ) against r²SCAN+rVV10": {"on_each_member's_sign": {"agree": 1, "disagree": 0, "too_close_to_tell": 1}, "on_each_pair's_order": {"agree": 1, "disagree": 0}, "mean_difference": -0.055, "mean_absolute_difference_as_percent_of_the_mean_size": 19.3, "mean_absolute_difference_in_changes_between_members_as_percent_of_their_mean_size": 8.8}, "ωB97M-V against r²SCAN+rVV10": {"on_each_member's_sign": {"agree": 1, "disagree": 0, "too_close_to_tell": 1}, "on_each_pair's_order": {"agree": 1, "disagree": 0}, "mean_difference": -0.005, "mean_absolute_difference_as_percent_of_the_mean_size": 26.3, "mean_absolute_difference_in_changes_between_members_as_percent_of_their_mean_size": 26.3}}}]}